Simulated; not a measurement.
{"formula": "RhPtSb2", "space_group": "P-3m1", "property": "Bader charges", "method": {"name": "r²SCAN, with Bader's analysis of the density", "program": "our DFT code", "known_error": "In our tests on over 100 crystals, our DFT code's and VASP's mean charges of an element differed by 0.01 e in the median, and by about 0.3 e at most, in perchlorates, where our DFT code's match a calculation with all the electrons."}, "notes": ["A Bader charge is not an oxidation state: in a salt it's usually smaller, and in an alloy it also counts how the atoms share the space.", "Our own script averages the atoms' charges, and gives any maximum of the density on a bond between two like atoms of a non-metal or metalloid to those atoms.", "Electrons between the atoms, as in an electride, count as an atom's unless the density has a maximum there.", "The values leave out spin–orbit coupling."], "structure": {"cell": {"a": 4.073, "c": 5.548}, "sites": [["Rh", "1a", 0, 0, 0], ["Pt", "1b", 0, 0, 0.5], ["Sb", "2d", "1/3", "2/3", 0.2408]], "relaxed_in": "r²SCAN", "starting_structure": "a guess, made by putting other elements into another crystal's structure, and relaxing or resizing it with learned potentials"}, "values": {"mean_charges_e": {"Rh": -0.45, "Pt": -0.76, "Sb": 0.6}, "mean_basin_volumes_Å3": {"Rh": 17.8, "Pt": 21.1, "Sb": 20.4}}, "ground_state": {"method": "r²SCAN", "program": "our DFT code", "energy_above_hull_meV_per_atom": 2, "magnetic_order": "none"}, "run_times": {"this_property": ["Our DFT code, r²SCAN single point with Bader charges (4 atoms, 3,072 k-points): 21 s on 4 vCPUs (AMD EPYC)."]}}